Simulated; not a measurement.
{"series": "Thermal ALD on Ru(0001) from Ru(hfac)2(CO)2", "what_changes": "the co-reactant", "about": "These values are gathered from the members' own records, and the series may have further members that aren't given here. A pair of members is compared in the methods that have both. The methods disagree on it if two put it in opposite orders, each by more than any stated margin, and it's otherwise too close to tell if one is within that margin. Signs are counted likewise. A percentage is null where the mean size is within the margin. Agreement between methods doesn't show that they're right.", "quantities": [{"quantity": "the lowest temperature at which the film grows, limited or not, in K", "methods_and_checks": ["Our own mean-field simulations of thermal ALD on one face of the film, every 25 °C from 50 to 650 °C, with rate constants from plane-wave DFT: rev-vdW-DF2's structures and vibrations, and each functional's single points. Doses are 10 Pa of the precursor for 2 s and 100 Pa of each co-reactant for 10 s. optB88-vdW is close kin to rev-vdW-DF2, and RPBE has no dispersion, which can give a molecule a false barrier to landing. The model has only the film's own surface and buries free carbon only where a quantity says so, so it can miss the decomposition that ends a real window. It assumes that by-products never return, so that an uphill cycle can run, that a dose of Si or B limits itself, and that just one layer of a compound film can react in a cycle, and mixes freely. It also assumes that H and a co-reactant's own species don't crowd the precursor's, though in DFT's layers they do. Many windows rest on that, so a note gives rev-vdW-DF2's value with shared crowding where it differs. Each cycle has its own list of steps, whose choice can change a carbon-bearing precursor's growth hundreds of times, and decide whether there is any. A full layer can jam, since a step's products need their whole size in it, which can give a false lack of growth. Growth can be very sensitive to those sizes: making one residue 7% smaller cut one cycle's a hundredfold, and giving fragments that differ only in H their own sizes, in place of one, moved some onsets by over 200 K, in several functionals alike. Growth counts as the film's where it's near its composition, the precursor doesn't go on depositing with its residues, and no one foreign solid stays favoured, with over one atom a nm² of its foreign elements on the face, through all the doses (in unlimited growth, the precursor's) of the last cycle, or of most of the last ones where they swing. One usually is after some dose, so a real film may be impure. Growth doesn't count as self-limited where a longer dose of the precursor, or of a co-reactant with Al or Zn, was found to raise the deposit steeply, to several layers. All four functionals put every checked deposition from a halide, a carbonyl or RuO4 too far uphill, by about half of its enthalpy's mean size, so a lack of growth, or etching, may be false even where they agree. This model missed our pass mark against published processes (70% of each outcome right, and temperatures within 50 K, better than guessing their median and 75% in order). So did an earlier version, whose cases guided its changes. It ran at its own doses, on flat faces, and is fitted to no case, but wasn't built blind to any. Growth counted, self-limited or not, at any temperature that the paper tried, unless one foreign solid stayed favoured. The figures are rev-vdW-DF2's. Its new cases are too few for a pass. Of 6 processes that grew the metal, it grew it in 3, but all of those are just old cases with one more dose. In 6 that grew an oxide or a nitride, it grew no metal, but nothing else either. For 7 precursors, its temperatures of decomposition were a mean 219 K from the published ones (42% of the absolute temperature; +162 K with its sign), or 120 K (23%; +40 K) if their carbon can become graphite, against 85 K for guessing their median. Many of the published ones are only upper bounds, and one is disputed. On the old cases, which are no test of the changes, it grew the metal in 19 of the 24 that did (RPBE in 4, and rev-vdW-DF2 in 2 if every adsorbate crowds every other), and wrongly in 3 of the 11 that didn't. It was off by 78 K (16%; +58 K) in 18 lowest reported temperatures of growth, against 47 K for guessing, and by 267 K (50%; +255 K) in 8 of decomposition, or 126 K (24%; +37 K) with graphite, against 86 K. Temperatures outside 50 to 650 °C count as those ends, and without graphite 9 of the 15 precursors didn't decompose below 650 °C. Most of the processes that grew the metal burn the ligands of Ru, Rh or Ir, and none confirms the model's growth from a chloride, or of a silicide or an aluminide. The model also missed our pass mark on published processes for Co, Cu, Ni, Pt, W and four nitrides, with no silicide or aluminide among them. They were listed beforehand, but the model was then changed after runs on closely related cycles, and a few weren't calculated. In rev-vdW-DF2 it grew the metal in 13 of 15 that did (7 if every adsorbate crowds every other, and 4 in RPBE), though two of those were only a Cu precursor's own decomposition. The count stayed at 13 until more of nitrogen's steps were added, which made it 14, but that came after these results had been seen, so the gain is no test. It grew the metal in just 2 of 12 more that had been set aside as poorer tests. It grew a conducting nitride in 2 of 10 that did, and only from 450 °C. Of 28 that gave an oxide, another nitride or nothing, it wrongly grew the conductor in 11 (4 with that crowding), and nothing in 14. With O₂ or O₃ as the only co-reactant, all 12 processes of Co, Cu, Ni and W really gave oxides, but it gave the metal in 7. It was off by a mean 122 K (23% of the absolute temperature; +89 K with its sign) in 11 lowest reported temperatures of growth, most of all on the nitrides, against 79 K for guessing their median. In 11 temperatures of decomposition, many only bounds and none on Cu or Ni, it was off by 264 K (51%; +264 K), or 135 K (26%; +84 K) with graphite, against 66 K. Those figures count as 650 °C the 2 that didn't grow below that, and the 7 that didn't decompose (1 with graphite)."], "members": [{"member": "(CH3)2NNH2", "note": "None up to 923 K in rev-vdW-DF2, r²SCAN+rVV10, optB88-vdW and RPBE. With shared crowding, 798 K. The cycles already deposit from 648 K in rev-vdW-DF2 (solid C), 673 K in r²SCAN+rVV10 (solid C) and 573 K in optB88-vdW (solid C), and only the favouring of that solid keeps this from counting. How much of it would form wasn't calculated. The precursor's carbon has no sink in the model's main runs, so any that stays shuts the face, and limits the growth by assumption. A lack of deposition by the precursor alone, or a window's upper end, is therefore no sign that it's stable. In the other limit, if its carbon can also become graphite with no barrier, which may be too easy, the precursor alone still stops up to 650 °C in rev-vdW-DF2. Other residues, or fragments that don't reach bare C, can still shut the face, so that is no sign of stability either."}, {"member": "(CH3)3CNH2", "note": "None up to 923 K in rev-vdW-DF2, r²SCAN+rVV10, optB88-vdW and RPBE. The precursor's carbon has no sink in the model's main runs, so any that stays shuts the face, and limits the growth by assumption. A lack of deposition by the precursor alone, or a window's upper end, is therefore no sign that it's stable. In the other limit, if its carbon can also become graphite with no barrier, which may be too easy, the precursor alone still stops up to 650 °C in rev-vdW-DF2. Other residues, or fragments that don't reach bare C, can still shut the face, so that is no sign of stability either."}, {"member": "Al(CH3)3", "note": "None up to 923 K in rev-vdW-DF2, r²SCAN+rVV10, optB88-vdW and RPBE. The precursor's carbon has no sink in the model's main runs, so any that stays shuts the face, and limits the growth by assumption. A lack of deposition by the precursor alone, or a window's upper end, is therefore no sign that it's stable. In the other limit, if its carbon can also become graphite with no barrier, which may be too easy, the precursor alone still stops up to 650 °C in rev-vdW-DF2. Other residues, or fragments that don't reach bare C, can still shut the face, so that is no sign of stability either."}, {"member": "AlH3(N(CH3)3)", "note": "None up to 923 K in rev-vdW-DF2, r²SCAN+rVV10, optB88-vdW and RPBE. The precursor's carbon has no sink in the model's main runs, so any that stays shuts the face, and limits the growth by assumption. A lack of deposition by the precursor alone, or a window's upper end, is therefore no sign that it's stable. In the other limit, if its carbon can also become graphite with no barrier, which may be too easy, the precursor alone still stops up to 650 °C in rev-vdW-DF2. Other residues, or fragments that don't reach bare C, can still shut the face, so that is no sign of stability either."}, {"member": "B2H6", "note": "None up to 923 K in rev-vdW-DF2, r²SCAN+rVV10, optB88-vdW and RPBE. The precursor's carbon has no sink in the model's main runs, so any that stays shuts the face, and limits the growth by assumption. A lack of deposition by the precursor alone, or a window's upper end, is therefore no sign that it's stable. In the other limit, if its carbon can also become graphite with no barrier, which may be too easy, the precursor alone still stops up to 650 °C in rev-vdW-DF2. Other residues, or fragments that don't reach bare C, can still shut the face, so that is no sign of stability either."}, {"member": "CH3CH(CH3)OH", "note": "None up to 923 K in rev-vdW-DF2, r²SCAN+rVV10, optB88-vdW and RPBE. The precursor's carbon has no sink in the model's main runs, so any that stays shuts the face, and limits the growth by assumption. A lack of deposition by the precursor alone, or a window's upper end, is therefore no sign that it's stable. In the other limit, if its carbon can also become graphite with no barrier, which may be too easy, the precursor alone still stops up to 650 °C in rev-vdW-DF2. Other residues, or fragments that don't reach bare C, can still shut the face, so that is no sign of stability either."}, {"member": "CH3CH2I and then H2", "note": "None up to 923 K in rev-vdW-DF2, optB88-vdW and RPBE. With shared crowding, 798 K. The cycles already deposit from 448 K in rev-vdW-DF2 (solid C), 423 K in r²SCAN+rVV10 (solid C) and 448 K in optB88-vdW (solid C), and only the favouring of that solid keeps this from counting. How much of it would form wasn't calculated. The precursor's carbon has no sink in the model's main runs, so any that stays shuts the face, and limits the growth by assumption. A lack of deposition by the precursor alone, or a window's upper end, is therefore no sign that it's stable. In the other limit, if its carbon can also become graphite with no barrier, which may be too easy, the precursor alone still stops up to 650 °C in rev-vdW-DF2. Other residues, or fragments that don't reach bare C, can still shut the face, so that is no sign of stability either.", "r²SCAN+rVV10": 573.0}, {"member": "CH3CH2OH", "note": "None up to 923 K in rev-vdW-DF2, r²SCAN+rVV10, optB88-vdW and RPBE. The precursor's carbon has no sink in the model's main runs, so any that stays shuts the face, and limits the growth by assumption. A lack of deposition by the precursor alone, or a window's upper end, is therefore no sign that it's stable. In the other limit, if its carbon can also become graphite with no barrier, which may be too easy, the precursor alone still stops up to 650 °C in rev-vdW-DF2. Other residues, or fragments that don't reach bare C, can still shut the face, so that is no sign of stability either."}, {"member": "CH3OH", "note": "None up to 923 K in rev-vdW-DF2, r²SCAN+rVV10, optB88-vdW and RPBE. The precursor's carbon has no sink in the model's main runs, so any that stays shuts the face, and limits the growth by assumption. A lack of deposition by the precursor alone, or a window's upper end, is therefore no sign that it's stable. In the other limit, if its carbon can also become graphite with no barrier, which may be too easy, the precursor alone still stops up to 650 °C in rev-vdW-DF2. Other residues, or fragments that don't reach bare C, can still shut the face, so that is no sign of stability either."}, {"member": "H2", "note": "None up to 923 K in rev-vdW-DF2, optB88-vdW and RPBE. The cycles already deposit from 448 K in rev-vdW-DF2 (solid C), 423 K in r²SCAN+rVV10 (solid C) and 423 K in optB88-vdW (solid C), and only the favouring of that solid keeps this from counting. How much of it would form wasn't calculated. The precursor's carbon has no sink in the model's main runs, so any that stays shuts the face, and limits the growth by assumption. A lack of deposition by the precursor alone, or a window's upper end, is therefore no sign that it's stable. In the other limit, if its carbon can also become graphite with no barrier, which may be too easy, the precursor alone still stops up to 650 °C in rev-vdW-DF2. Other residues, or fragments that don't reach bare C, can still shut the face, so that is no sign of stability either. At 300 to 325 °C in rev-vdW-DF2 the cycles don't settle, but swing, and their mean is given. Such swings need the model's uniform layer, and may not be real.", "r²SCAN+rVV10": 548.0}, {"member": "H2O", "note": "None up to 923 K in RPBE. With shared crowding, none. The cycles already deposit from 498 K in rev-vdW-DF2 (solid C), 523 K in r²SCAN+rVV10 (solid C) and 498 K in optB88-vdW (solid C), and only the favouring of that solid keeps this from counting. How much of it would form wasn't calculated. At 350 °C rev-vdW-DF2 favours solid C after Ru(hfac)2(CO)2, by 0.33 eV an atom; and RuO2 after H2O, by 0.19 eV an atom. The model keeps such atoms on top, for another dose to remove, so a real film may be less pure, or that solid. The precursor's carbon has no sink in the model's main runs, so any that stays shuts the face, and limits the growth by assumption. A lack of deposition by the precursor alone, or a window's upper end, is therefore no sign that it's stable. In the other limit, if its carbon can also become graphite with no barrier, which may be too easy, the precursor alone still stops up to 650 °C in rev-vdW-DF2. Other residues, or fragments that don't reach bare C, can still shut the face, so that is no sign of stability either.", "rev-vdW-DF2": 548.0, "r²SCAN+rVV10": 573.0, "optB88-vdW": 548.0}, {"member": "HCHO", "note": "None up to 923 K in rev-vdW-DF2, r²SCAN+rVV10, optB88-vdW and RPBE. The cycles already deposit from 623 K in r²SCAN+rVV10 (solid C) and 798 K in optB88-vdW (solid C), and only the favouring of that solid keeps this from counting. How much of it would form wasn't calculated. The precursor's carbon has no sink in the model's main runs, so any that stays shuts the face, and limits the growth by assumption. A lack of deposition by the precursor alone, or a window's upper end, is therefore no sign that it's stable. In the other limit, if its carbon can also become graphite with no barrier, which may be too easy, the precursor alone still stops up to 650 °C in rev-vdW-DF2. Other residues, or fragments that don't reach bare C, can still shut the face, so that is no sign of stability either."}, {"member": "HCOOH", "note": "None up to 923 K in RPBE. With shared crowding, none. The cycles already deposit from 548 K in rev-vdW-DF2 (solid C), 548 K in r²SCAN+rVV10 (solid C) and 523 K in optB88-vdW (solid C), and only the favouring of that solid keeps this from counting. How much of it would form wasn't calculated. At 400 °C rev-vdW-DF2 favours solid C after Ru(hfac)2(CO)2, by 0.33 eV an atom. The model keeps such atoms on top, for another dose to remove, so a real film may be less pure, or that solid. The precursor's carbon has no sink in the model's main runs, so any that stays shuts the face, and limits the growth by assumption. A lack of deposition by the precursor alone, or a window's upper end, is therefore no sign that it's stable. In the other limit, if its carbon can also become graphite with no barrier, which may be too easy, the precursor alone still stops up to 650 °C in rev-vdW-DF2. Other residues, or fragments that don't reach bare C, can still shut the face, so that is no sign of stability either.", "rev-vdW-DF2": 648.0, "r²SCAN+rVV10": 673.0, "optB88-vdW": 623.0}, {"member": "HI and then H2", "note": "None up to 923 K in rev-vdW-DF2, optB88-vdW and RPBE. With shared crowding, 873 K. The cycles already deposit from 448 K in rev-vdW-DF2 (solid C), 423 K in r²SCAN+rVV10 (solid C) and 448 K in optB88-vdW (solid C), and only the favouring of that solid keeps this from counting. How much of it would form wasn't calculated. The precursor's carbon has no sink in the model's main runs, so any that stays shuts the face, and limits the growth by assumption. A lack of deposition by the precursor alone, or a window's upper end, is therefore no sign that it's stable. In the other limit, if its carbon can also become graphite with no barrier, which may be too easy, the precursor alone still stops up to 650 °C in rev-vdW-DF2. Other residues, or fragments that don't reach bare C, can still shut the face, so that is no sign of stability either. At 300 to 325 °C in rev-vdW-DF2 the cycles don't settle, but swing, and their mean is given. Such swings need the model's uniform layer, and may not be real.", "r²SCAN+rVV10": 548.0}, {"member": "N2H4", "note": "None up to 923 K in RPBE. With shared crowding, 798 K. The cycles already deposit from 523 K in rev-vdW-DF2 (solid C), 548 K in r²SCAN+rVV10 (solid C) and 523 K in optB88-vdW (solid C), and only the favouring of that solid keeps this from counting. How much of it would form wasn't calculated. At 350 °C rev-vdW-DF2 favours solid C after Ru(hfac)2(CO)2, by 0.33 eV an atom. The model keeps such atoms on top, for another dose to remove, so a real film may be less pure, or that solid. The precursor's carbon has no sink in the model's main runs, so any that stays shuts the face, and limits the growth by assumption. A lack of deposition by the precursor alone, or a window's upper end, is therefore no sign that it's stable. In the other limit, if its carbon can also become graphite with no barrier, which may be too easy, the precursor alone still stops up to 650 °C in rev-vdW-DF2. Other residues, or fragments that don't reach bare C, can still shut the face, so that is no sign of stability either.", "rev-vdW-DF2": 548.0, "r²SCAN+rVV10": 598.0, "optB88-vdW": 573.0}, {"member": "N2O", "note": "None up to 923 K in rev-vdW-DF2, r²SCAN+rVV10, optB88-vdW and RPBE. The precursor's carbon has no sink in the model's main runs, so any that stays shuts the face, and limits the growth by assumption. A lack of deposition by the precursor alone, or a window's upper end, is therefore no sign that it's stable. In the other limit, if its carbon can also become graphite with no barrier, which may be too easy, the precursor alone still stops up to 650 °C in rev-vdW-DF2. Other residues, or fragments that don't reach bare C, can still shut the face, so that is no sign of stability either."}, {"member": "NH3", "note": "None up to 923 K in RPBE. With shared crowding, 798 K. The cycles already deposit from 598 K in rev-vdW-DF2 (solid C), 623 K in r²SCAN+rVV10 (solid C) and 598 K in optB88-vdW (solid C), and only the favouring of that solid keeps this from counting. How much of it would form wasn't calculated. At 400 °C rev-vdW-DF2 favours solid C after Ru(hfac)2(CO)2, by 0.34 eV an atom. The model keeps such atoms on top, for another dose to remove, so a real film may be less pure, or that solid. The precursor's carbon has no sink in the model's main runs, so any that stays shuts the face, and limits the growth by assumption. A lack of deposition by the precursor alone, or a window's upper end, is therefore no sign that it's stable. In the other limit, if its carbon can also become graphite with no barrier, which may be too easy, the precursor alone still stops up to 650 °C in rev-vdW-DF2. Other residues, or fragments that don't reach bare C, can still shut the face, so that is no sign of stability either.", "rev-vdW-DF2": 648.0, "r²SCAN+rVV10": 673.0, "optB88-vdW": 648.0}, {"member": "NH3 and then H2", "note": "None up to 923 K in RPBE. With shared crowding, 773 K. The cycles already deposit from 448 K in rev-vdW-DF2 (solid C), 423 K in r²SCAN+rVV10 (solid C) and 448 K in optB88-vdW (solid C), and only the favouring of that solid keeps this from counting. How much of it would form wasn't calculated. At 375 °C rev-vdW-DF2 favours solid C after Ru(hfac)2(CO)2, by 0.34 eV an atom. The model keeps such atoms on top, for another dose to remove, so a real film may be less pure, or that solid. The precursor's carbon has no sink in the model's main runs, so any that stays shuts the face, and limits the growth by assumption. A lack of deposition by the precursor alone, or a window's upper end, is therefore no sign that it's stable. In the other limit, if its carbon can also become graphite with no barrier, which may be too easy, the precursor alone still stops up to 650 °C in rev-vdW-DF2. Other residues, or fragments that don't reach bare C, can still shut the face, so that is no sign of stability either. At 300 °C in rev-vdW-DF2 the cycles don't settle, but swing, and their mean is given. Such swings need the model's uniform layer, and may not be real.", "rev-vdW-DF2": 623.0, "r²SCAN+rVV10": 548.0, "optB88-vdW": 623.0}, {"member": "O2", "note": "None up to 923 K in rev-vdW-DF2, r²SCAN+rVV10, optB88-vdW and RPBE. The precursor's carbon has no sink in the model's main runs, so any that stays shuts the face, and limits the growth by assumption. A lack of deposition by the precursor alone, or a window's upper end, is therefore no sign that it's stable. In the other limit, if its carbon can also become graphite with no barrier, which may be too easy, the precursor alone still stops up to 650 °C in rev-vdW-DF2. Other residues, or fragments that don't reach bare C, can still shut the face, so that is no sign of stability either. RuO2 leaves as fast as its vapour pressure in the model allows at 500 °C in RPBE. That rate is an upper bound, and the pressure can be several powers of ten off, so any etching, onset or end of growth there is unsure. Up to 400 °C the film is etched as RuO4 in only some functionals (350 to 400 °C in RPBE), so that may be their error."}, {"member": "O2 and then CH3OH", "note": "None up to 923 K in RPBE. With shared crowding, none. At 300 °C rev-vdW-DF2 favours solid C after Ru(hfac)2(CO)2, by 0.34 eV an atom; and RuO2 after O2, by 0.68 eV an atom; and C after CH3OH, by 0.29 eV an atom. The model keeps such atoms on top, for another dose to remove, so a real film may be less pure, or that solid. The precursor's carbon has no sink in the model's main runs, so any that stays shuts the face, and limits the growth by assumption. A lack of deposition by the precursor alone, or a window's upper end, is therefore no sign that it's stable. In the other limit, if its carbon can also become graphite with no barrier, which may be too easy, the precursor alone still stops up to 650 °C in rev-vdW-DF2. Other residues, or fragments that don't reach bare C, can still shut the face, so that is no sign of stability either. RuO2 leaves as fast as its vapour pressure in the model allows at 500 °C in RPBE. That rate is an upper bound, and the pressure can be several powers of ten off, so any etching, onset or end of growth there is unsure. At 225 to 275 °C in rev-vdW-DF2; 250 to 275 °C in optB88-vdW the cycles don't settle, but swing, and their mean is given. Such swings need the model's uniform layer, and may not be real. Up to 400 °C the film is etched as RuO4 in only some functionals (325 to 400 °C in RPBE), so that may be their error.", "rev-vdW-DF2": 373.0, "r²SCAN+rVV10": 398.0, "optB88-vdW": 398.0}, {"member": "O2 and then H2", "note": "None up to 923 K in RPBE. With shared crowding, 648 K. At 250 °C rev-vdW-DF2 favours solid C after Ru(hfac)2(CO)2, by 0.33 eV an atom; and RuO2 after O2, by 0.72 eV an atom. The model keeps such atoms on top, for another dose to remove, so a real film may be less pure, or that solid. The precursor's carbon has no sink in the model's main runs, so any that stays shuts the face, and limits the growth by assumption. A lack of deposition by the precursor alone, or a window's upper end, is therefore no sign that it's stable. In the other limit, if its carbon can also become graphite with no barrier, which may be too easy, the precursor alone still stops up to 650 °C in rev-vdW-DF2. Other residues, or fragments that don't reach bare C, can still shut the face, so that is no sign of stability either. RuO2 leaves as fast as its vapour pressure in the model allows at 500 °C in RPBE. That rate is an upper bound, and the pressure can be several powers of ten off, so any etching, onset or end of growth there is unsure. Up to 400 °C the film is etched as RuO4 in only some functionals (350 to 400 °C in RPBE), so that may be their error.", "rev-vdW-DF2": 373.0, "r²SCAN+rVV10": 398.0, "optB88-vdW": 373.0}, {"member": "O2 and then NH3", "note": "None up to 923 K in RPBE. With shared crowding, 923 K. At 575 °C rev-vdW-DF2 favours solid RuO2 after O2, by 0.45 eV an atom. The model keeps such atoms on top, for another dose to remove, so a real film may be less pure, or that solid. The precursor's carbon has no sink in the model's main runs, so any that stays shuts the face, and limits the growth by assumption. A lack of deposition by the precursor alone, or a window's upper end, is therefore no sign that it's stable. In the other limit, if its carbon can also become graphite with no barrier, which may be too easy, the precursor alone still stops up to 650 °C in rev-vdW-DF2. Other residues, or fragments that don't reach bare C, can still shut the face, so that is no sign of stability either. RuO2 leaves as fast as its vapour pressure in the model allows at 500 °C in RPBE. That rate is an upper bound, and the pressure can be several powers of ten off, so any etching, onset or end of growth there is unsure. Up to 400 °C the film is etched as RuO4 in only some functionals (350 to 400 °C in RPBE), so that may be their error.", "rev-vdW-DF2": 848.0, "r²SCAN+rVV10": 898.0, "optB88-vdW": 848.0}, {"member": "O3", "note": "None up to 923 K in rev-vdW-DF2, r²SCAN+rVV10, optB88-vdW and RPBE. The precursor's carbon has no sink in the model's main runs, so any that stays shuts the face, and limits the growth by assumption. A lack of deposition by the precursor alone, or a window's upper end, is therefore no sign that it's stable. In the other limit, if its carbon can also become graphite with no barrier, which may be too easy, the precursor alone still stops up to 650 °C in rev-vdW-DF2. Other residues, or fragments that don't reach bare C, can still shut the face, so that is no sign of stability either. Up to 400 °C the film is etched as RuO4 in only some functionals (350 to 400 °C in RPBE), so that may be their error."}, {"member": "O3 and then H2", "note": "None up to 923 K in RPBE. With shared crowding, 648 K. At 250 °C rev-vdW-DF2 favours solid C after Ru(hfac)2(CO)2, by 0.33 eV an atom; and RuO2 after O3, by 0.84 eV an atom. The model keeps such atoms on top, for another dose to remove, so a real film may be less pure, or that solid. The precursor's carbon has no sink in the model's main runs, so any that stays shuts the face, and limits the growth by assumption. A lack of deposition by the precursor alone, or a window's upper end, is therefore no sign that it's stable. In the other limit, if its carbon can also become graphite with no barrier, which may be too easy, the precursor alone still stops up to 650 °C in rev-vdW-DF2. Other residues, or fragments that don't reach bare C, can still shut the face, so that is no sign of stability either. Up to 400 °C the film is etched as RuO4 in only some functionals (350 to 400 °C in RPBE), so that may be their error.", "rev-vdW-DF2": 373.0, "r²SCAN+rVV10": 398.0, "optB88-vdW": 373.0}, {"member": "Si2H6", "note": "None up to 923 K in rev-vdW-DF2, r²SCAN+rVV10, optB88-vdW and RPBE. The precursor's carbon has no sink in the model's main runs, so any that stays shuts the face, and limits the growth by assumption. A lack of deposition by the precursor alone, or a window's upper end, is therefore no sign that it's stable. In the other limit, if its carbon can also become graphite with no barrier, which may be too easy, the precursor alone still stops up to 650 °C in rev-vdW-DF2. Other residues, or fragments that don't reach bare C, can still shut the face, so that is no sign of stability either."}, {"member": "SiH(CH3)3", "note": "None up to 923 K in rev-vdW-DF2, r²SCAN+rVV10, optB88-vdW and RPBE. The precursor's carbon has no sink in the model's main runs, so any that stays shuts the face, and limits the growth by assumption. A lack of deposition by the precursor alone, or a window's upper end, is therefore no sign that it's stable. In the other limit, if its carbon can also become graphite with no barrier, which may be too easy, the precursor alone still stops up to 650 °C in rev-vdW-DF2. Other residues, or fragments that don't reach bare C, can still shut the face, so that is no sign of stability either."}, {"member": "SiH4", "note": "None up to 923 K in rev-vdW-DF2, r²SCAN+rVV10, optB88-vdW and RPBE. The precursor's carbon has no sink in the model's main runs, so any that stays shuts the face, and limits the growth by assumption. A lack of deposition by the precursor alone, or a window's upper end, is therefore no sign that it's stable. In the other limit, if its carbon can also become graphite with no barrier, which may be too easy, the precursor alone still stops up to 650 °C in rev-vdW-DF2. Other residues, or fragments that don't reach bare C, can still shut the face, so that is no sign of stability either."}, {"member": "Zn(C2H5)2", "note": "None up to 923 K in rev-vdW-DF2, r²SCAN+rVV10, optB88-vdW and RPBE. The precursor's carbon has no sink in the model's main runs, so any that stays shuts the face, and limits the growth by assumption. A lack of deposition by the precursor alone, or a window's upper end, is therefore no sign that it's stable. In the other limit, if its carbon can also become graphite with no barrier, which may be too easy, the precursor alone still stops up to 650 °C in rev-vdW-DF2. Other residues, or fragments that don't reach bare C, can still shut the face, so that is no sign of stability either. In r²SCAN+rVV10 the equations couldn't be integrated at some temperatures up to 400 °C, which count as giving no growth. Zn leaves as fast as its vapour pressure in the model allows at 50 and 100 °C in rev-vdW-DF2; 200 to 275 and 325 to 650 °C in r²SCAN+rVV10; 50 to 75 °C in optB88-vdW. That rate is an upper bound, and the pressure can be several powers of ten off, so any etching, onset or end of growth there is unsure."}, {"member": "chd", "note": "None up to 923 K in rev-vdW-DF2, r²SCAN+rVV10, optB88-vdW and RPBE. In rev-vdW-DF2, r²SCAN+rVV10 and optB88-vdW it may lie at a temperature above 673 K whose equations couldn't be integrated. The precursor's carbon has no sink in the model's main runs, so any that stays shuts the face, and limits the growth by assumption. A lack of deposition by the precursor alone, or a window's upper end, is therefore no sign that it's stable. In the other limit, if its carbon can also become graphite with no barrier, which may be too easy, the precursor alone still stops up to 650 °C in rev-vdW-DF2. Other residues, or fragments that don't reach bare C, can still shut the face, so that is no sign of stability either."}], "agreement": {"margin": 25.0, "all methods": {"on_each_member's_sign": {"agree": 9, "disagree": 0}, "on_each_pair's_order": {"agree": 27, "disagree": 1, "too_close_to_tell": 8}}, "rev-vdW-DF2 against r²SCAN+rVV10": {"on_each_member's_sign": {"agree": 9, "disagree": 0}, "on_each_pair's_order": {"agree": 27, "disagree": 1, "too_close_to_tell": 8}, "mean_difference": -19.4, "mean_absolute_difference_as_percent_of_the_mean_size": 6.3, "mean_absolute_difference_in_changes_between_members_as_percent_of_their_mean_size": 16.8}, "optB88-vdW against r²SCAN+rVV10": {"on_each_member's_sign": {"agree": 9, "disagree": 0}, "on_each_pair's_order": {"agree": 27, "disagree": 1, "too_close_to_tell": 8}, "mean_difference": -16.7, "mean_absolute_difference_as_percent_of_the_mean_size": 5.8, "mean_absolute_difference_in_changes_between_members_as_percent_of_their_mean_size": 19.0}}}, {"quantity": "the width of the film's window of self-limited growth up to 400 °C, in K (25 for each temperature in it)", "methods_and_checks": ["Our own mean-field simulations of thermal ALD on one face of the film, every 25 °C from 50 to 650 °C, with rate constants from plane-wave DFT: rev-vdW-DF2's structures and vibrations, and each functional's single points. Doses are 10 Pa of the precursor for 2 s and 100 Pa of each co-reactant for 10 s. optB88-vdW is close kin to rev-vdW-DF2, and RPBE has no dispersion, which can give a molecule a false barrier to landing. The model has only the film's own surface and buries free carbon only where a quantity says so, so it can miss the decomposition that ends a real window. It assumes that by-products never return, so that an uphill cycle can run, that a dose of Si or B limits itself, and that just one layer of a compound film can react in a cycle, and mixes freely. It also assumes that H and a co-reactant's own species don't crowd the precursor's, though in DFT's layers they do. Many windows rest on that, so a note gives rev-vdW-DF2's value with shared crowding where it differs. Each cycle has its own list of steps, whose choice can change a carbon-bearing precursor's growth hundreds of times, and decide whether there is any. A full layer can jam, since a step's products need their whole size in it, which can give a false lack of growth. Growth can be very sensitive to those sizes: making one residue 7% smaller cut one cycle's a hundredfold, and giving fragments that differ only in H their own sizes, in place of one, moved some onsets by over 200 K, in several functionals alike. Growth counts as the film's where it's near its composition, the precursor doesn't go on depositing with its residues, and no one foreign solid stays favoured, with over one atom a nm² of its foreign elements on the face, through all the doses (in unlimited growth, the precursor's) of the last cycle, or of most of the last ones where they swing. One usually is after some dose, so a real film may be impure. Growth doesn't count as self-limited where a longer dose of the precursor, or of a co-reactant with Al or Zn, was found to raise the deposit steeply, to several layers. All four functionals put every checked deposition from a halide, a carbonyl or RuO4 too far uphill, by about half of its enthalpy's mean size, so a lack of growth, or etching, may be false even where they agree. This model missed our pass mark against published processes (70% of each outcome right, and temperatures within 50 K, better than guessing their median and 75% in order). So did an earlier version, whose cases guided its changes. It ran at its own doses, on flat faces, and is fitted to no case, but wasn't built blind to any. Growth counted, self-limited or not, at any temperature that the paper tried, unless one foreign solid stayed favoured. The figures are rev-vdW-DF2's. Its new cases are too few for a pass. Of 6 processes that grew the metal, it grew it in 3, but all of those are just old cases with one more dose. In 6 that grew an oxide or a nitride, it grew no metal, but nothing else either. For 7 precursors, its temperatures of decomposition were a mean 219 K from the published ones (42% of the absolute temperature; +162 K with its sign), or 120 K (23%; +40 K) if their carbon can become graphite, against 85 K for guessing their median. Many of the published ones are only upper bounds, and one is disputed. On the old cases, which are no test of the changes, it grew the metal in 19 of the 24 that did (RPBE in 4, and rev-vdW-DF2 in 2 if every adsorbate crowds every other), and wrongly in 3 of the 11 that didn't. It was off by 78 K (16%; +58 K) in 18 lowest reported temperatures of growth, against 47 K for guessing, and by 267 K (50%; +255 K) in 8 of decomposition, or 126 K (24%; +37 K) with graphite, against 86 K. Temperatures outside 50 to 650 °C count as those ends, and without graphite 9 of the 15 precursors didn't decompose below 650 °C. Most of the processes that grew the metal burn the ligands of Ru, Rh or Ir, and none confirms the model's growth from a chloride, or of a silicide or an aluminide. The model also missed our pass mark on published processes for Co, Cu, Ni, Pt, W and four nitrides, with no silicide or aluminide among them. They were listed beforehand, but the model was then changed after runs on closely related cycles, and a few weren't calculated. In rev-vdW-DF2 it grew the metal in 13 of 15 that did (7 if every adsorbate crowds every other, and 4 in RPBE), though two of those were only a Cu precursor's own decomposition. The count stayed at 13 until more of nitrogen's steps were added, which made it 14, but that came after these results had been seen, so the gain is no test. It grew the metal in just 2 of 12 more that had been set aside as poorer tests. It grew a conducting nitride in 2 of 10 that did, and only from 450 °C. Of 28 that gave an oxide, another nitride or nothing, it wrongly grew the conductor in 11 (4 with that crowding), and nothing in 14. With O₂ or O₃ as the only co-reactant, all 12 processes of Co, Cu, Ni and W really gave oxides, but it gave the metal in 7. It was off by a mean 122 K (23% of the absolute temperature; +89 K with its sign) in 11 lowest reported temperatures of growth, most of all on the nitrides, against 79 K for guessing their median. In 11 temperatures of decomposition, many only bounds and none on Cu or Ni, it was off by 264 K (51%; +264 K), or 135 K (26%; +84 K) with graphite, against 66 K. Those figures count as 650 °C the 2 that didn't grow below that, and the 7 that didn't decompose (1 with graphite)."], "members": [{"member": "(CH3)2NNH2", "note": "The precursor's carbon has no sink in the model's main runs, so any that stays shuts the face, and limits the growth by assumption. A lack of deposition by the precursor alone, or a window's upper end, is therefore no sign that it's stable. In the other limit, if its carbon can also become graphite with no barrier, which may be too easy, the precursor alone still stops up to 650 °C in rev-vdW-DF2. Other residues, or fragments that don't reach bare C, can still shut the face, so that is no sign of stability either.", "rev-vdW-DF2": 0.0, "r²SCAN+rVV10": 0.0, "optB88-vdW": 0.0, "RPBE": 0.0}, {"member": "(CH3)3CNH2", "note": "The precursor's carbon has no sink in the model's main runs, so any that stays shuts the face, and limits the growth by assumption. A lack of deposition by the precursor alone, or a window's upper end, is therefore no sign that it's stable. In the other limit, if its carbon can also become graphite with no barrier, which may be too easy, the precursor alone still stops up to 650 °C in rev-vdW-DF2. Other residues, or fragments that don't reach bare C, can still shut the face, so that is no sign of stability either.", "rev-vdW-DF2": 0.0, "r²SCAN+rVV10": 0.0, "optB88-vdW": 0.0, "RPBE": 0.0}, {"member": "Al(CH3)3", "note": "The precursor's carbon has no sink in the model's main runs, so any that stays shuts the face, and limits the growth by assumption. A lack of deposition by the precursor alone, or a window's upper end, is therefore no sign that it's stable. In the other limit, if its carbon can also become graphite with no barrier, which may be too easy, the precursor alone still stops up to 650 °C in rev-vdW-DF2. Other residues, or fragments that don't reach bare C, can still shut the face, so that is no sign of stability either.", "rev-vdW-DF2": 0.0, "r²SCAN+rVV10": 0.0, "optB88-vdW": 0.0, "RPBE": 0.0}, {"member": "AlH3(N(CH3)3)", "note": "The precursor's carbon has no sink in the model's main runs, so any that stays shuts the face, and limits the growth by assumption. A lack of deposition by the precursor alone, or a window's upper end, is therefore no sign that it's stable. In the other limit, if its carbon can also become graphite with no barrier, which may be too easy, the precursor alone still stops up to 650 °C in rev-vdW-DF2. Other residues, or fragments that don't reach bare C, can still shut the face, so that is no sign of stability either.", "rev-vdW-DF2": 0.0, "r²SCAN+rVV10": 0.0, "optB88-vdW": 0.0, "RPBE": 0.0}, {"member": "B2H6", "note": "The precursor's carbon has no sink in the model's main runs, so any that stays shuts the face, and limits the growth by assumption. A lack of deposition by the precursor alone, or a window's upper end, is therefore no sign that it's stable. In the other limit, if its carbon can also become graphite with no barrier, which may be too easy, the precursor alone still stops up to 650 °C in rev-vdW-DF2. Other residues, or fragments that don't reach bare C, can still shut the face, so that is no sign of stability either.", "rev-vdW-DF2": 0.0, "r²SCAN+rVV10": 0.0, "optB88-vdW": 0.0, "RPBE": 0.0}, {"member": "CH3CH(CH3)OH", "note": "The precursor's carbon has no sink in the model's main runs, so any that stays shuts the face, and limits the growth by assumption. A lack of deposition by the precursor alone, or a window's upper end, is therefore no sign that it's stable. In the other limit, if its carbon can also become graphite with no barrier, which may be too easy, the precursor alone still stops up to 650 °C in rev-vdW-DF2. Other residues, or fragments that don't reach bare C, can still shut the face, so that is no sign of stability either.", "rev-vdW-DF2": 0.0, "r²SCAN+rVV10": 0.0, "optB88-vdW": 0.0, "RPBE": 0.0}, {"member": "CH3CH2I and then H2", "note": "The precursor's carbon has no sink in the model's main runs, so any that stays shuts the face, and limits the growth by assumption. A lack of deposition by the precursor alone, or a window's upper end, is therefore no sign that it's stable. In the other limit, if its carbon can also become graphite with no barrier, which may be too easy, the precursor alone still stops up to 650 °C in rev-vdW-DF2. Other residues, or fragments that don't reach bare C, can still shut the face, so that is no sign of stability either.", "rev-vdW-DF2": 0.0, "r²SCAN+rVV10": 125.0, "optB88-vdW": 0.0, "RPBE": 0.0}, {"member": "CH3CH2OH", "note": "The precursor's carbon has no sink in the model's main runs, so any that stays shuts the face, and limits the growth by assumption. A lack of deposition by the precursor alone, or a window's upper end, is therefore no sign that it's stable. In the other limit, if its carbon can also become graphite with no barrier, which may be too easy, the precursor alone still stops up to 650 °C in rev-vdW-DF2. Other residues, or fragments that don't reach bare C, can still shut the face, so that is no sign of stability either.", "rev-vdW-DF2": 0.0, "r²SCAN+rVV10": 0.0, "optB88-vdW": 0.0, "RPBE": 0.0}, {"member": "CH3OH", "note": "The precursor's carbon has no sink in the model's main runs, so any that stays shuts the face, and limits the growth by assumption. A lack of deposition by the precursor alone, or a window's upper end, is therefore no sign that it's stable. In the other limit, if its carbon can also become graphite with no barrier, which may be too easy, the precursor alone still stops up to 650 °C in rev-vdW-DF2. Other residues, or fragments that don't reach bare C, can still shut the face, so that is no sign of stability either.", "rev-vdW-DF2": 0.0, "r²SCAN+rVV10": 0.0, "optB88-vdW": 0.0, "RPBE": 0.0}, {"member": "H2", "note": "The precursor's carbon has no sink in the model's main runs, so any that stays shuts the face, and limits the growth by assumption. A lack of deposition by the precursor alone, or a window's upper end, is therefore no sign that it's stable. In the other limit, if its carbon can also become graphite with no barrier, which may be too easy, the precursor alone still stops up to 650 °C in rev-vdW-DF2. Other residues, or fragments that don't reach bare C, can still shut the face, so that is no sign of stability either. At 300 to 325 °C in rev-vdW-DF2 the cycles don't settle, but swing, and their mean is given. Such swings need the model's uniform layer, and may not be real.", "rev-vdW-DF2": 0.0, "r²SCAN+rVV10": 150.0, "optB88-vdW": 0.0, "RPBE": 0.0}, {"member": "H2O", "note": "With shared crowding, 0 K. At 350 °C rev-vdW-DF2 favours solid C after Ru(hfac)2(CO)2, by 0.33 eV an atom; and RuO2 after H2O, by 0.19 eV an atom. The model keeps such atoms on top, for another dose to remove, so a real film may be less pure, or that solid. The precursor's carbon has no sink in the model's main runs, so any that stays shuts the face, and limits the growth by assumption. A lack of deposition by the precursor alone, or a window's upper end, is therefore no sign that it's stable. In the other limit, if its carbon can also become graphite with no barrier, which may be too easy, the precursor alone still stops up to 650 °C in rev-vdW-DF2. Other residues, or fragments that don't reach bare C, can still shut the face, so that is no sign of stability either.", "rev-vdW-DF2": 150.0, "r²SCAN+rVV10": 125.0, "optB88-vdW": 150.0, "RPBE": 0.0}, {"member": "HCHO", "note": "The precursor's carbon has no sink in the model's main runs, so any that stays shuts the face, and limits the growth by assumption. A lack of deposition by the precursor alone, or a window's upper end, is therefore no sign that it's stable. In the other limit, if its carbon can also become graphite with no barrier, which may be too easy, the precursor alone still stops up to 650 °C in rev-vdW-DF2. Other residues, or fragments that don't reach bare C, can still shut the face, so that is no sign of stability either.", "rev-vdW-DF2": 0.0, "r²SCAN+rVV10": 0.0, "optB88-vdW": 0.0, "RPBE": 0.0}, {"member": "HCOOH", "note": "With shared crowding, 0 K. At 400 °C rev-vdW-DF2 favours solid C after Ru(hfac)2(CO)2, by 0.33 eV an atom. The model keeps such atoms on top, for another dose to remove, so a real film may be less pure, or that solid. The precursor's carbon has no sink in the model's main runs, so any that stays shuts the face, and limits the growth by assumption. A lack of deposition by the precursor alone, or a window's upper end, is therefore no sign that it's stable. In the other limit, if its carbon can also become graphite with no barrier, which may be too easy, the precursor alone still stops up to 650 °C in rev-vdW-DF2. Other residues, or fragments that don't reach bare C, can still shut the face, so that is no sign of stability either.", "rev-vdW-DF2": 50.0, "r²SCAN+rVV10": 25.0, "optB88-vdW": 75.0, "RPBE": 0.0}, {"member": "HI and then H2", "note": "The precursor's carbon has no sink in the model's main runs, so any that stays shuts the face, and limits the growth by assumption. A lack of deposition by the precursor alone, or a window's upper end, is therefore no sign that it's stable. In the other limit, if its carbon can also become graphite with no barrier, which may be too easy, the precursor alone still stops up to 650 °C in rev-vdW-DF2. Other residues, or fragments that don't reach bare C, can still shut the face, so that is no sign of stability either. At 300 to 325 °C in rev-vdW-DF2 the cycles don't settle, but swing, and their mean is given. Such swings need the model's uniform layer, and may not be real.", "rev-vdW-DF2": 0.0, "r²SCAN+rVV10": 150.0, "optB88-vdW": 0.0, "RPBE": 0.0}, {"member": "N2H4", "note": "With shared crowding, 0 K. At 350 °C rev-vdW-DF2 favours solid C after Ru(hfac)2(CO)2, by 0.33 eV an atom. The model keeps such atoms on top, for another dose to remove, so a real film may be less pure, or that solid. The precursor's carbon has no sink in the model's main runs, so any that stays shuts the face, and limits the growth by assumption. A lack of deposition by the precursor alone, or a window's upper end, is therefore no sign that it's stable. In the other limit, if its carbon can also become graphite with no barrier, which may be too easy, the precursor alone still stops up to 650 °C in rev-vdW-DF2. Other residues, or fragments that don't reach bare C, can still shut the face, so that is no sign of stability either.", "rev-vdW-DF2": 150.0, "r²SCAN+rVV10": 100.0, "optB88-vdW": 125.0, "RPBE": 0.0}, {"member": "N2O", "note": "The precursor's carbon has no sink in the model's main runs, so any that stays shuts the face, and limits the growth by assumption. A lack of deposition by the precursor alone, or a window's upper end, is therefore no sign that it's stable. In the other limit, if its carbon can also become graphite with no barrier, which may be too easy, the precursor alone still stops up to 650 °C in rev-vdW-DF2. Other residues, or fragments that don't reach bare C, can still shut the face, so that is no sign of stability either.", "rev-vdW-DF2": 0.0, "r²SCAN+rVV10": 0.0, "optB88-vdW": 0.0, "RPBE": 0.0}, {"member": "NH3", "note": "With shared crowding, 0 K. At 400 °C rev-vdW-DF2 favours solid C after Ru(hfac)2(CO)2, by 0.34 eV an atom. The model keeps such atoms on top, for another dose to remove, so a real film may be less pure, or that solid. The precursor's carbon has no sink in the model's main runs, so any that stays shuts the face, and limits the growth by assumption. A lack of deposition by the precursor alone, or a window's upper end, is therefore no sign that it's stable. In the other limit, if its carbon can also become graphite with no barrier, which may be too easy, the precursor alone still stops up to 650 °C in rev-vdW-DF2. Other residues, or fragments that don't reach bare C, can still shut the face, so that is no sign of stability either.", "rev-vdW-DF2": 50.0, "r²SCAN+rVV10": 25.0, "optB88-vdW": 50.0, "RPBE": 0.0}, {"member": "NH3 and then H2", "note": "With shared crowding, 0 K. At 375 °C rev-vdW-DF2 favours solid C after Ru(hfac)2(CO)2, by 0.34 eV an atom. The model keeps such atoms on top, for another dose to remove, so a real film may be less pure, or that solid. The precursor's carbon has no sink in the model's main runs, so any that stays shuts the face, and limits the growth by assumption. A lack of deposition by the precursor alone, or a window's upper end, is therefore no sign that it's stable. In the other limit, if its carbon can also become graphite with no barrier, which may be too easy, the precursor alone still stops up to 650 °C in rev-vdW-DF2. Other residues, or fragments that don't reach bare C, can still shut the face, so that is no sign of stability either. At 300 °C in rev-vdW-DF2 the cycles don't settle, but swing, and their mean is given. Such swings need the model's uniform layer, and may not be real.", "rev-vdW-DF2": 75.0, "r²SCAN+rVV10": 150.0, "optB88-vdW": 75.0, "RPBE": 0.0}, {"member": "O2", "note": "The precursor's carbon has no sink in the model's main runs, so any that stays shuts the face, and limits the growth by assumption. A lack of deposition by the precursor alone, or a window's upper end, is therefore no sign that it's stable. In the other limit, if its carbon can also become graphite with no barrier, which may be too easy, the precursor alone still stops up to 650 °C in rev-vdW-DF2. Other residues, or fragments that don't reach bare C, can still shut the face, so that is no sign of stability either. RuO2 leaves as fast as its vapour pressure in the model allows at 500 °C in RPBE. That rate is an upper bound, and the pressure can be several powers of ten off, so any etching, onset or end of growth there is unsure. Up to 400 °C the film is etched as RuO4 in only some functionals (350 to 400 °C in RPBE), so that may be their error.", "rev-vdW-DF2": 0.0, "r²SCAN+rVV10": 0.0, "optB88-vdW": 0.0, "RPBE": 0.0}, {"member": "O2 and then CH3OH", "note": "With shared crowding, 0 K. At 300 °C rev-vdW-DF2 favours solid C after Ru(hfac)2(CO)2, by 0.34 eV an atom; and RuO2 after O2, by 0.68 eV an atom; and C after CH3OH, by 0.29 eV an atom. The model keeps such atoms on top, for another dose to remove, so a real film may be less pure, or that solid. The precursor's carbon has no sink in the model's main runs, so any that stays shuts the face, and limits the growth by assumption. A lack of deposition by the precursor alone, or a window's upper end, is therefore no sign that it's stable. In the other limit, if its carbon can also become graphite with no barrier, which may be too easy, the precursor alone still stops up to 650 °C in rev-vdW-DF2. Other residues, or fragments that don't reach bare C, can still shut the face, so that is no sign of stability either. RuO2 leaves as fast as its vapour pressure in the model allows at 500 °C in RPBE. That rate is an upper bound, and the pressure can be several powers of ten off, so any etching, onset or end of growth there is unsure. At 225 to 275 °C in rev-vdW-DF2; 250 to 275 °C in optB88-vdW the cycles don't settle, but swing, and their mean is given. Such swings need the model's uniform layer, and may not be real. Up to 400 °C the film is etched as RuO4 in only some functionals (325 to 400 °C in RPBE), so that may be their error.", "rev-vdW-DF2": 225.0, "r²SCAN+rVV10": 250.0, "optB88-vdW": 225.0, "RPBE": 0.0}, {"member": "O2 and then H2", "note": "With shared crowding, 50 K. At 250 °C rev-vdW-DF2 favours solid C after Ru(hfac)2(CO)2, by 0.33 eV an atom; and RuO2 after O2, by 0.72 eV an atom. The model keeps such atoms on top, for another dose to remove, so a real film may be less pure, or that solid. The precursor's carbon has no sink in the model's main runs, so any that stays shuts the face, and limits the growth by assumption. A lack of deposition by the precursor alone, or a window's upper end, is therefore no sign that it's stable. In the other limit, if its carbon can also become graphite with no barrier, which may be too easy, the precursor alone still stops up to 650 °C in rev-vdW-DF2. Other residues, or fragments that don't reach bare C, can still shut the face, so that is no sign of stability either. RuO2 leaves as fast as its vapour pressure in the model allows at 500 °C in RPBE. That rate is an upper bound, and the pressure can be several powers of ten off, so any etching, onset or end of growth there is unsure. Up to 400 °C the film is etched as RuO4 in only some functionals (350 to 400 °C in RPBE), so that may be their error.", "rev-vdW-DF2": 325.0, "r²SCAN+rVV10": 300.0, "optB88-vdW": 325.0, "RPBE": 0.0}, {"member": "O2 and then NH3", "note": "The precursor's carbon has no sink in the model's main runs, so any that stays shuts the face, and limits the growth by assumption. A lack of deposition by the precursor alone, or a window's upper end, is therefore no sign that it's stable. In the other limit, if its carbon can also become graphite with no barrier, which may be too easy, the precursor alone still stops up to 650 °C in rev-vdW-DF2. Other residues, or fragments that don't reach bare C, can still shut the face, so that is no sign of stability either. RuO2 leaves as fast as its vapour pressure in the model allows at 500 °C in RPBE. That rate is an upper bound, and the pressure can be several powers of ten off, so any etching, onset or end of growth there is unsure. Up to 400 °C the film is etched as RuO4 in only some functionals (350 to 400 °C in RPBE), so that may be their error.", "rev-vdW-DF2": 0.0, "r²SCAN+rVV10": 0.0, "optB88-vdW": 0.0, "RPBE": 0.0}, {"member": "O3", "note": "The precursor's carbon has no sink in the model's main runs, so any that stays shuts the face, and limits the growth by assumption. A lack of deposition by the precursor alone, or a window's upper end, is therefore no sign that it's stable. In the other limit, if its carbon can also become graphite with no barrier, which may be too easy, the precursor alone still stops up to 650 °C in rev-vdW-DF2. Other residues, or fragments that don't reach bare C, can still shut the face, so that is no sign of stability either. Up to 400 °C the film is etched as RuO4 in only some functionals (350 to 400 °C in RPBE), so that may be their error.", "rev-vdW-DF2": 0.0, "r²SCAN+rVV10": 0.0, "optB88-vdW": 0.0, "RPBE": 0.0}, {"member": "O3 and then H2", "note": "With shared crowding, 50 K. At 250 °C rev-vdW-DF2 favours solid C after Ru(hfac)2(CO)2, by 0.33 eV an atom; and RuO2 after O3, by 0.84 eV an atom. The model keeps such atoms on top, for another dose to remove, so a real film may be less pure, or that solid. The precursor's carbon has no sink in the model's main runs, so any that stays shuts the face, and limits the growth by assumption. A lack of deposition by the precursor alone, or a window's upper end, is therefore no sign that it's stable. In the other limit, if its carbon can also become graphite with no barrier, which may be too easy, the precursor alone still stops up to 650 °C in rev-vdW-DF2. Other residues, or fragments that don't reach bare C, can still shut the face, so that is no sign of stability either. Up to 400 °C the film is etched as RuO4 in only some functionals (350 to 400 °C in RPBE), so that may be their error.", "rev-vdW-DF2": 325.0, "r²SCAN+rVV10": 300.0, "optB88-vdW": 325.0, "RPBE": 0.0}, {"member": "Si2H6", "note": "The precursor's carbon has no sink in the model's main runs, so any that stays shuts the face, and limits the growth by assumption. A lack of deposition by the precursor alone, or a window's upper end, is therefore no sign that it's stable. In the other limit, if its carbon can also become graphite with no barrier, which may be too easy, the precursor alone still stops up to 650 °C in rev-vdW-DF2. Other residues, or fragments that don't reach bare C, can still shut the face, so that is no sign of stability either.", "rev-vdW-DF2": 0.0, "r²SCAN+rVV10": 0.0, "optB88-vdW": 0.0, "RPBE": 0.0}, {"member": "SiH(CH3)3", "note": "The precursor's carbon has no sink in the model's main runs, so any that stays shuts the face, and limits the growth by assumption. A lack of deposition by the precursor alone, or a window's upper end, is therefore no sign that it's stable. In the other limit, if its carbon can also become graphite with no barrier, which may be too easy, the precursor alone still stops up to 650 °C in rev-vdW-DF2. Other residues, or fragments that don't reach bare C, can still shut the face, so that is no sign of stability either.", "rev-vdW-DF2": 0.0, "r²SCAN+rVV10": 0.0, "optB88-vdW": 0.0, "RPBE": 0.0}, {"member": "SiH4", "note": "The precursor's carbon has no sink in the model's main runs, so any that stays shuts the face, and limits the growth by assumption. A lack of deposition by the precursor alone, or a window's upper end, is therefore no sign that it's stable. In the other limit, if its carbon can also become graphite with no barrier, which may be too easy, the precursor alone still stops up to 650 °C in rev-vdW-DF2. Other residues, or fragments that don't reach bare C, can still shut the face, so that is no sign of stability either.", "rev-vdW-DF2": 0.0, "r²SCAN+rVV10": 0.0, "optB88-vdW": 0.0, "RPBE": 0.0}, {"member": "Zn(C2H5)2", "note": "The precursor's carbon has no sink in the model's main runs, so any that stays shuts the face, and limits the growth by assumption. A lack of deposition by the precursor alone, or a window's upper end, is therefore no sign that it's stable. In the other limit, if its carbon can also become graphite with no barrier, which may be too easy, the precursor alone still stops up to 650 °C in rev-vdW-DF2. Other residues, or fragments that don't reach bare C, can still shut the face, so that is no sign of stability either. In r²SCAN+rVV10 the equations couldn't be integrated at some temperatures up to 400 °C, which count as giving no growth. Zn leaves as fast as its vapour pressure in the model allows at 50 and 100 °C in rev-vdW-DF2; 200 to 275 and 325 to 650 °C in r²SCAN+rVV10; 50 to 75 °C in optB88-vdW. That rate is an upper bound, and the pressure can be several powers of ten off, so any etching, onset or end of growth there is unsure.", "rev-vdW-DF2": 0.0, "r²SCAN+rVV10": 0.0, "optB88-vdW": 0.0, "RPBE": 0.0}, {"member": "chd", "note": "The precursor's carbon has no sink in the model's main runs, so any that stays shuts the face, and limits the growth by assumption. A lack of deposition by the precursor alone, or a window's upper end, is therefore no sign that it's stable. In the other limit, if its carbon can also become graphite with no barrier, which may be too easy, the precursor alone still stops up to 650 °C in rev-vdW-DF2. Other residues, or fragments that don't reach bare C, can still shut the face, so that is no sign of stability either.", "rev-vdW-DF2": 0.0, "r²SCAN+rVV10": 0.0, "optB88-vdW": 0.0, "RPBE": 0.0}], "agreement": {"margin": 25.0, "all methods but RPBE": {"on_each_member's_sign": {"agree": 6, "disagree": 0, "too_close_to_tell": 23}, "on_each_pair's_order": {"agree": 138, "disagree": 9, "too_close_to_tell": 259}}, "all methods": {"on_each_member's_sign": {"agree": 0, "disagree": 0, "too_close_to_tell": 29}, "on_each_pair's_order": {"agree": 0, "disagree": 9, "too_close_to_tell": 397}}, "r²SCAN+rVV10 against rev-vdW-DF2": {"on_each_member's_sign": {"agree": 6, "disagree": 0, "too_close_to_tell": 23}, "on_each_pair's_order": {"agree": 138, "disagree": 9, "too_close_to_tell": 259}, "mean_difference": 12.1, "mean_absolute_difference_as_percent_of_the_mean_size": 51.9, "mean_absolute_difference_in_changes_between_members_as_percent_of_their_mean_size": 54.2}, "optB88-vdW against rev-vdW-DF2": {"on_each_member's_sign": {"agree": 8, "disagree": 0, "too_close_to_tell": 21}, "on_each_pair's_order": {"agree": 191, "disagree": 0, "too_close_to_tell": 215}, "mean_difference": 0.0, "mean_absolute_difference_as_percent_of_the_mean_size": 3.7, "mean_absolute_difference_in_changes_between_members_as_percent_of_their_mean_size": 4.4}, "RPBE against rev-vdW-DF2": {"on_each_member's_sign": {"agree": 0, "disagree": 0, "too_close_to_tell": 29}, "on_each_pair's_order": {"agree": 0, "disagree": 0, "too_close_to_tell": 406}, "mean_difference": -46.6, "mean_absolute_difference_as_percent_of_the_mean_size": 100.0, "mean_absolute_difference_in_changes_between_members_as_percent_of_their_mean_size": 100.0}}}]}